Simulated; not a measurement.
{"series": "On amorphous ZrF₄, one Zr atom takes one CO after another", "what_changes": "their number", "about": "These values are gathered from the members' own records, and the series may have further members that aren't given here. A pair of members is compared in the methods that have both. The methods disagree on it if two put it in opposite orders, each by more than any stated margin, and it's otherwise too close to tell if one is within that margin. Signs are counted likewise. A percentage is null where the mean size is within the margin. Agreement between methods doesn't show that they're right.", "quantities": [{"quantity": "the energy to take up the last ligand, in eV", "methods_and_checks": ["A model of a step in thermal atomic layer etching. Materials and reagents are varied systematically, so this pair needn't be a known or workable etch. Each value is the energy of its equation's right side less the left, so a large positive one is a very unfavourable step. What isn't in square brackets is a gas. Each gas is the one written molecule, though some would condense or form dimers, as those of Al and Ga do strongly. Plane-wave PAW DFT, with no zero-point terms. Learned potentials proposed the structures, r²SCAN+rVV10 converged them, and any other method is a single point on those. RPBE has no dispersion term, so can put a state that dispersion binds, as it does a large adsorbed molecule, far too high. This sort of step hasn't been checked against measurements on surfaces. With two or more ligands on the atom, one search alone can miss a far lower form. "], "members": [{"member": "1", "note": "[surface] + CO → [Zr with 1 CO]. Its own record lists a doubt.", "r²SCAN+rVV10": -0.38, "HSE06-D3(BJ)": -0.29, "rev-vdW-DF2": -0.25, "RPBE": 0.18, "ωB97M-V": -0.31}, {"member": "2", "note": "[Zr with 1 CO] + CO → [Zr with 2 CO]. Its own record lists a doubt.", "r²SCAN+rVV10": -0.46, "HSE06-D3(BJ)": -0.55, "rev-vdW-DF2": -0.39, "RPBE": -0.04, "ωB97M-V": -0.41}], "agreement": {"margin": 0.03, "all methods but RPBE": {"on_each_member's_sign": {"agree": 2, "disagree": 0}, "on_each_pair's_order": {"agree": 1, "disagree": 0}}, "all methods": {"on_each_member's_sign": {"agree": 1, "disagree": 1}, "on_each_pair's_order": {"agree": 1, "disagree": 0}}, "HSE06-D3(BJ) against r²SCAN+rVV10": {"on_each_member's_sign": {"agree": 2, "disagree": 0}, "on_each_pair's_order": {"agree": 1, "disagree": 0}, "mean_difference": 0.0, "mean_absolute_difference_as_percent_of_the_mean_size": 21.4, "mean_absolute_difference_in_changes_between_members_as_percent_of_their_mean_size": 225.0}, "rev-vdW-DF2 against r²SCAN+rVV10": {"on_each_member's_sign": {"agree": 2, "disagree": 0}, "on_each_pair's_order": {"agree": 1, "disagree": 0}, "mean_difference": 0.1, "mean_absolute_difference_as_percent_of_the_mean_size": 23.8, "mean_absolute_difference_in_changes_between_members_as_percent_of_their_mean_size": 75.0}, "ωB97M-V against r²SCAN+rVV10": {"on_each_member's_sign": {"agree": 2, "disagree": 0}, "on_each_pair's_order": {"agree": 1, "disagree": 0}, "mean_difference": 0.06, "mean_absolute_difference_as_percent_of_the_mean_size": 14.3, "mean_absolute_difference_in_changes_between_members_as_percent_of_their_mean_size": 25.0}, "RPBE against r²SCAN+rVV10": {"on_each_member's_sign": {"agree": 1, "disagree": 1}, "on_each_pair's_order": {"agree": 1, "disagree": 0}, "mean_difference": 0.49, "mean_absolute_difference_as_percent_of_the_mean_size": 116.7, "mean_absolute_difference_in_changes_between_members_as_percent_of_their_mean_size": 175.0}}}, {"quantity": "the energy for the atom to leave with its ligands, in eV", "methods_and_checks": ["A model of a step in thermal atomic layer etching. Materials and reagents are varied systematically, so this pair needn't be a known or workable etch. Each value is the energy of its equation's right side less the left, so a large positive one is a very unfavourable step. What isn't in square brackets is a gas. Each gas is the one written molecule, though some would condense or form dimers, as those of Al and Ga do strongly. Plane-wave PAW DFT, with no zero-point terms. Learned potentials proposed the structures, r²SCAN+rVV10 converged them, and any other method is a single point on those. RPBE has no dispersion term, so can put a state that dispersion binds, as it does a large adsorbed molecule, far too high. This sort of step hasn't been checked against measurements on surfaces. With two or more ligands on the atom, one search alone can miss a far lower form. "], "members": [{"member": "1", "note": "[Zr with 1 CO] → [vacancy] + ZrF₄(CO). Its own record lists a doubt.", "r²SCAN+rVV10": 3.01, "HSE06-D3(BJ)": 2.73, "rev-vdW-DF2": 2.37, "ωB97M-V": 2.98}, {"member": "2", "note": "[Zr with 2 CO] → [vacancy] + ZrF₄(CO)₂. Its own record lists a doubt.", "r²SCAN+rVV10": 3.19, "HSE06-D3(BJ)": 3.05, "rev-vdW-DF2": 2.54, "ωB97M-V": 3.15}]}, {"quantity": "the energy of the whole removal from this site, in eV", "methods_and_checks": ["A model of a step in thermal atomic layer etching. Materials and reagents are varied systematically, so this pair needn't be a known or workable etch. Each value is the energy of its equation's right side less the left, so a large positive one is a very unfavourable step. What isn't in square brackets is a gas. Each gas is the one written molecule, though some would condense or form dimers, as those of Al and Ga do strongly. Plane-wave PAW DFT, with no zero-point terms. Learned potentials proposed the structures, r²SCAN+rVV10 converged them, and any other method is a single point on those. RPBE has no dispersion term, so can put a state that dispersion binds, as it does a large adsorbed molecule, far too high. This sort of step hasn't been checked against measurements on surfaces. With two or more ligands on the atom, one search alone can miss a far lower form. "], "members": [{"member": "1", "note": "[surface] + CO → [vacancy] + ZrF₄(CO). Its own record lists a doubt.", "r²SCAN+rVV10": 2.63, "HSE06-D3(BJ)": 2.44, "rev-vdW-DF2": 2.12, "ωB97M-V": 2.68}, {"member": "2", "note": "[surface] + 2 CO → [vacancy] + ZrF₄(CO)₂. Its own record lists a doubt.", "r²SCAN+rVV10": 2.35, "HSE06-D3(BJ)": 2.21, "rev-vdW-DF2": 1.91, "ωB97M-V": 2.43}]}]}